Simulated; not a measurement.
{"series": "Adsorption of the compounds MH4 on hydroxylated β-Ga₂O₃(010), with 5.8 terminal OH and 5.8 bridging OH per nm²", "what_changes": "the central atom M", "about": "These values are gathered from the members' own records, and the series may have further members that aren't given here. A pair of members is compared in the methods that have both. The methods disagree on it if two put it in opposite orders, each by more than any stated margin, and it's otherwise too close to tell if one is within that margin. Signs are counted likewise. A percentage is null where the mean size is within the margin. Agreement between methods doesn't show that they're right.", "quantities": [{"quantity": "adsorption energy, in eV", "methods_and_checks": ["Plane-wave PAW DFT, with one adsorbate in a periodic slab's cell. A learned potential proposed the poses, r²SCAN+rVV10 relaxed the best, and the other functionals took its lowest structure, which they relaxed again on metals and left as it was elsewhere, so another form may be lower in them. Each value is for the lowest structure found in which the adsorbate stays whole, counted from the clean slab and the free adsorbate, and is negative for binding. A member that reacted in every start, or in effect in its lowest structure, is missing. Reactions weren't searched for and no barrier was calculated, so a member with no remark on a lower product may be only metastable too. Members can also differ in their cell, as each one's coverage shows, and unlike surfaces in their slab's thickness and in how fully they're ended."], "members": [{"member": "CH4", "note": "0.7 per nm²; no bond to the surface; counted from a metastable form of the clean slab; its class is unchecked against measurements", "r²SCAN+rVV10": -0.25, "rev-vdW-DF2": -0.19, "RPBE-D3": -0.24, "HSE06-D3": -0.24, "ωB97M-V": -0.26}, {"member": "SiH4", "note": "0.7 per nm²; no bond to the surface; counted from a metastable form of the clean slab; its class is unchecked against measurements", "r²SCAN+rVV10": -0.35, "rev-vdW-DF2": -0.26, "RPBE-D3": -0.27, "HSE06-D3": -0.37, "ωB97M-V": -0.37}, {"member": "GeH4", "note": "0.7 per nm²; no bond to the surface; counted from a metastable form of the clean slab; its class is unchecked against measurements", "r²SCAN+rVV10": -0.35, "rev-vdW-DF2": -0.25, "RPBE-D3": -0.28, "HSE06-D3": -0.38, "ωB97M-V": -0.37}], "agreement": {"margin": 0.05, "all methods": {"on_each_member's_sign": {"agree": 3, "disagree": 0}, "on_each_pair's_order": {"agree": 0, "disagree": 0, "too_close_to_tell": 3}}, "rev-vdW-DF2 against r²SCAN+rVV10": {"on_each_member's_sign": {"agree": 3, "disagree": 0}, "on_each_pair's_order": {"agree": 2, "disagree": 0, "too_close_to_tell": 1}, "mean_difference": 0.0833, "mean_absolute_difference_as_percent_of_the_mean_size": 26.3, "mean_absolute_difference_in_changes_between_members_as_percent_of_their_mean_size": 40.0}, "RPBE-D3 against r²SCAN+rVV10": {"on_each_member's_sign": {"agree": 3, "disagree": 0}, "on_each_pair's_order": {"agree": 0, "disagree": 0, "too_close_to_tell": 3}, "mean_difference": 0.0533, "mean_absolute_difference_as_percent_of_the_mean_size": 16.8, "mean_absolute_difference_in_changes_between_members_as_percent_of_their_mean_size": 70.0}, "HSE06-D3 against r²SCAN+rVV10": {"on_each_member's_sign": {"agree": 3, "disagree": 0}, "on_each_pair's_order": {"agree": 2, "disagree": 0, "too_close_to_tell": 1}, "mean_difference": -0.0133, "mean_absolute_difference_as_percent_of_the_mean_size": 6.3, "mean_absolute_difference_in_changes_between_members_as_percent_of_their_mean_size": 40.0}, "ωB97M-V against r²SCAN+rVV10": {"on_each_member's_sign": {"agree": 3, "disagree": 0}, "on_each_pair's_order": {"agree": 2, "disagree": 0, "too_close_to_tell": 1}, "mean_difference": -0.0167, "mean_absolute_difference_as_percent_of_the_mean_size": 5.3, "mean_absolute_difference_in_changes_between_members_as_percent_of_their_mean_size": 10.0}}}]}